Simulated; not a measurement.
{"property": "cleavage", "host": "GaAs", "host_structure": "zinc-blende", "plane": "(3 1 1)", "series": ["The cleavage of zinc-blende GaAs", "The cleavage of zinc-blende crystals on (3 1 1)"], "definition": "The work of separation is the energy to part the crystal at a cut, per unit area, and so is the sum of the two new faces' energies. The rigid one moves the two sides apart with no atom relaxed, and the traction is its slope with the opening. The cut is the one with the lowest relaxed work that was found in the plane's own cell, and the lowest work also counts any wider cell that was searched. Griffith's toughness is the stress intensity at which a sharp mode-I crack on this plane releases the lowest work, by anisotropic elasticity in plane strain. It is given as a range over the directions of the crack's front. It leaves out lattice trapping and plastic flow, so a ductile metal's real toughness is far higher. The z axis is the plane's normal, so a slab's upper face is (3 1 1).", "method": "r²SCAN in VASP 6.6.1 (a patched build), on 22 atoms that are 18.8 Å thick, in a cell of 4.01 × 6.94 Å at 73°, with about 12.5 Å of vacuum once they're apart. The learned potential PET-MAD ranked 3 cuts of the plane's own cell, and searched the lowest for other forms, in 174 relaxations from shakes and bursts of heat. It searched 2 doubled cells and the 2×2 one likewise, for reconstructions and stepped cuts, in 5344 more. r²SCAN then relaxed the starts that are listed, and every value and structure here is DFT's. No atom was added or removed, and a reconstruction of a longer period would be missed. Proposed forms in which a layer peels off were left out, since in a metastable crystal they begin another phase. So were clean faces on which the search's heat or hard shakes had put an atom on another element's site, or sunk one metal below another, which takes diffusion. The slab's middle, with 6 of its atoms, was held as in the crystal. The rest was relaxed on 20 k-points, and the energy is on 45 k-points, with Gaussian smearing of 0.1 eV and, where its faces differ, a dipole correction. A relaxation had that only if the slab has a gap and its two vacuum levels differ by over 1 eV. The closed cell has the same points in the plane, and its cut was opened by lengthening its third vector, with fewer points along that as it opens. All values are from plane waves to 600 eV and the PAW datasets Ga_h and As_d. Stresses were corrected for the basis's Pulay stress. Moments, parallel on each face, were tried on the atoms that lose bonds, in the rigid cut and in any low slab with a gap under 0.6 eV. A magnetic state is given if it's over 4 meV lower, so where moments are just setting in, a traction can be too high by a few per cent of the peak. PBEsol and r²SCAN+rVV10 repeated the key energies, and the traction at r²SCAN's peak, as single points on its structures, strained to their own lattices, but for r²SCAN+rVV10, which is on r²SCAN's. HSE06 repeated the relaxed work on the unstrained structures and 8 k-points, with r²SCAN's change to the finer mesh added. The other functionals had the starting moments of r²SCAN's magnetic states, and tried no others. Bader's charges are from critic2. Neighbours are listed out to 3.00 Å, or to 1.22 times the nearest one's distance if that is more, and gaps are those on the k-mesh. There is no spin–orbit coupling, zero-point motion or temperature.", "known_errors": "On the cases calculated so far, the main method missed its check against published measurements, most of them taken from abstracts or at second hand: Griffith's toughness was off by 31% (0.18 MPa√m) at the median of 37 measured planes of brittle crystals, and too low in 25, and the order was right in 92% of the pairs whose measurements differ by over 30%. The plane of lowest toughness was one that is seen to cleave most readily in 36 of 47 crystals. In a sample of planes, a finer k-mesh or a thicker slab moved the work by under 1%, but by 3% where a face reconstructs deeply. Single points in a second code, our DFT code, on the same structures gave most works within 2%, and all within about 4%. With dispersion a slab still attracts its images: twice the vacuum raised such functionals' works by up to 0.013 J/m², which is 3% of a layered crystal's. A harder search of the wider cells was then added wherever a wider form competes, except in metallic elements, but such a plane may have a still lower one. The traction is that of the cut of the lowest rigid work, and on the learned potential another cut's peak is over 10% lower in 4% of planes.", "doubts": ["Some of these results are doubtful; see the notes after them."], "rigid_work_of_separation_J_per_m2": {"r2SCAN": 3.16, "PBEsol": 3.04, "r2SCAN+rVV10": 3.43}, "relaxed_work_of_separation_J_per_m2": {"r2SCAN": 2.2, "PBEsol": 2.06, "r2SCAN+rVV10": 2.49, "HSE06": 2.16}, "relaxed_work_of_separation_in_a_wider_cell_J_per_m2": {"r2SCAN": 1.774, "PBEsol": 1.645, "r2SCAN+rVV10": 2.06, "HSE06": 1.681}, "agreement_on_the_lowest_work": "The methods span 0.415 J/m², or 23% of their mean size.", "peak_traction_GPa": {"r2SCAN": 21.5, "PBEsol": 20.2, "r2SCAN+rVV10": 22.0}, "agreement_on_the_traction": "The methods span 1.8 GPa, or 8% of their mean size.", "opening_at_the_peak_r2SCAN_ang": 0.76, "Griffith_toughness_r2SCAN_MPa_sqrt_m": [0.459, 0.47], "stiffness_along_the_normal_r2SCAN_GPa": 133, "cut": {"bonds_broken_in_the_cell": "3 Ga–As of 2.46 Å", "outermost_atoms": "1 As on the upper face and 1 Ga on the lower", "gap_between_its_atomic_planes_ang": 1.28, "bonds_broken_per_nm2": 11.3, "rigid_work_per_broken_bond_r2SCAN_eV": 1.75}, "perfect_crystal_r2SCAN": {"space_group": "F-43m (216)", "conventional_cell_to_which_the_indices_refer": {"a_ang": 5.67}, "gap_eV": 0.91, "atoms": [{"element": "Ga", "neighbours_ang": "4 As at 2.455", "bader_charge_e": 0.75}, {"element": "As", "neighbours_ang": "4 Ga at 2.455", "bader_charge_e": -0.75}]}, "rigid_opening_r2SCAN": {"columns": ["opening_ang", "energy_J_per_m2", "traction_GPa", "gap_eV", "largest_moment_muB"], "rows": ["0 | 0.0 | 0.03 | 0.91 | –", "0.15 | 0.069 | 8.48 | 0.8 | –", "0.3 | 0.249 | 14.9 | 0.64 | –", "0.45 | 0.503 | 18.9 | 0.41 | –", "0.6 | 0.804 | 20.9 | 0.14 | –", "0.76 | 1.144 | 21.5 | 0.0 | –", "0.8 | 1.231 | 21.5 | 0.0 | –", "1.05 | 1.746 | 19.2 | 0.0 | –", "1.4 | 2.324 | 13.2 | 0.0 | –", "1.9 | 2.787 | 5.99 | 0.0 | 0.14", "2.6 | 3.029 | 1.89 | 0.0 | 0.16", "3.6 | 3.125 | 0.38 | 0.0 | 0.16", "apart | 3.157 | – | 0.0 | 0.15"]}, "starts_on_the_coarser_mesh_r2SCAN": [{"start": "the rigid cut", "cut": {"bonds_broken_in_the_cell": "3 Ga–As of 2.46 Å", "outermost_atoms": "1 Ga on the upper face and 1 As on the lower", "gap_between_its_atomic_planes_ang": 0.43}, "work_J_per_m2": 2.35}, {"start": "the rigid cut", "work_J_per_m2": 2.48}, {"start": "the rigid cut", "cut": {"bonds_broken_in_the_cell": "5 Ga–As of 2.46 Å", "outermost_atoms": "1 As on the upper face and 1 Ga on the lower", "shape": "the sides interlock by 0.43 Å"}, "work_J_per_m2": 2.55}, {"start": "the potential's lowest", "work_J_per_m2": 2.2, "ended": "as the one given"}, {"start": "a shake of the best", "work_J_per_m2": 2.2}, {"start": "the potential's lowest", "cells": 2, "work_J_per_m2": 1.77, "ended": "as the one given"}, {"start": "the potential's lowest", "cells": 4, "cut": "another, which is stepped", "work_J_per_m2": 1.91}, {"start": "a shake of the best", "cells": 2, "work_J_per_m2": 1.77}], "relaxed_slab_r2SCAN": {"slab_gap_eV": 0.0, "work_function_eV": {"upper_face": 4.9, "lower_face": 4.34}, "outermost_atoms_of_the_upper_face": [{"element": "As", "depth_ang": 0.0, "moved_outwards_ang": 0.19, "moved_sideways_ang": 0.17, "neighbours_ang": "1 Ga at 2.339, 1 Ga at 2.427", "bader_charge_e": -0.44}, {"element": "Ga", "depth_ang": 1.05, "moved_outwards_ang": -0.43, "moved_sideways_ang": 0.5, "neighbours_ang": "1 As at 2.339, 2 As at 2.449", "bader_charge_e": 0.66}, {"element": "As", "depth_ang": 1.9, "moved_outwards_ang": 0.0, "moved_sideways_ang": 0.02, "neighbours_ang": "2 Ga at 2.449, 1 Ga at 2.490, 1 Ga at 2.509", "bader_charge_e": -0.73}, {"element": "Ga", "depth_ang": 2.23, "moved_outwards_ang": 0.1, "moved_sideways_ang": 0.09, "neighbours_ang": "1 As at 2.427, 2 As at 2.478, 1 As at 2.509", "bader_charge_e": 0.7}], "outermost_atoms_of_the_lower_face": [{"element": "As", "depth_ang": 0.0, "moved_outwards_ang": 0.83, "moved_sideways_ang": 2.11, "neighbours_ang": "1 Ga at 2.417, 2 Ga at 2.438", "bader_charge_e": -0.54}, {"element": "Ga", "depth_ang": 0.87, "moved_outwards_ang": -0.46, "moved_sideways_ang": 0.69, "neighbours_ang": "2 As at 2.438, 1 As at 2.481", "bader_charge_e": 0.59}, {"element": "Ga", "depth_ang": 2.09, "moved_outwards_ang": 0.02, "moved_sideways_ang": 0.05, "neighbours_ang": "1 As at 2.417, 1 As at 2.434, 1 As at 2.496", "bader_charge_e": 0.5}, {"element": "As", "depth_ang": 2.47, "moved_outwards_ang": 0.07, "moved_sideways_ang": 0.0, "neighbours_ang": "3 Ga at 2.479, 1 Ga at 2.496", "bader_charge_e": -0.73}], "structure": {"cell_ang": [[4.009, 0.0, 0.0], [2.005, 6.649, 0.0], [0.0, 0.0, 30.0]], "atoms_ang": ["Ga 2.003 -3.711 6.715", "As -2.007 1.858 5.843", "Ga 4.007 -5.997 7.937", "As 2.003 -1.815 8.316", "Ga 6.012 -9.037 9.655", "As 4.007 -4.837 10.078", "Ga 8.017 -12.088 11.387", "As 6.012 -7.858 11.798", "Ga 10.021 -15.111 13.088", "As 8.017 -10.880 13.516", "Ga 12.026 -18.133 14.798", "As 10.021 -13.902 15.225", "Ga 14.030 -21.155 16.507", "As 12.026 -16.924 16.935", "Ga 16.035 -24.162 18.228", "As 14.030 -19.939 18.631", "Ga 18.040 -27.214 19.911", "As 16.035 -22.984 20.365", "Ga 20.044 -30.131 21.734", "As 18.040 -25.969 22.067", "Ga 22.049 -33.739 22.918", "As 20.044 -29.180 23.967"]}}, "slab_in_the_wider_cell_r2SCAN": {"cell": "6.94 × 8.02 Å at 107°", "sort": "a reconstruction of the same cut", "slab_gap_eV": 0.17, "ionisation_energy_of_the_highest_filled_level_which_may_be_a_surface_state_eV": {"upper_face": 3.85, "lower_face": 5.52}, "outermost_atoms_of_the_upper_face": [{"element": "As", "depth_ang": 0.0, "neighbours_ang": "1 Ga at 2.399, 1 Ga at 2.512, 1 As at 2.517", "bader_charge_e": -0.38}, {"element": "As", "depth_ang": 0.04, "neighbours_ang": "1 Ga at 2.397, 1 Ga at 2.511, 1 As at 2.517", "bader_charge_e": -0.38}, {"element": "Ga", "depth_ang": 1.0, "neighbours_ang": "2 As at 2.402, 1 As at 2.455", "bader_charge_e": 0.64}, {"element": "Ga", "depth_ang": 1.03, "neighbours_ang": "2 As at 2.399, 1 As at 2.455", "bader_charge_e": 0.64}, {"element": "As", "depth_ang": 1.75, "neighbours_ang": "2 Ga at 2.455, 1 Ga at 2.527, 1 Ga at 2.565", "bader_charge_e": -0.71}], "outermost_atoms_of_the_lower_face": [{"element": "As", "depth_ang": 0.0, "neighbours_ang": "1 Ga at 2.415, 1 Ga at 2.440, 1 Ga at 2.491", "bader_charge_e": -0.6}, {"element": "As", "depth_ang": 0.01, "neighbours_ang": "1 Ga at 2.420, 1 Ga at 2.443, 1 Ga at 2.484", "bader_charge_e": -0.6}, {"element": "Ga", "depth_ang": 0.71, "neighbours_ang": "2 As at 2.441, 1 As at 2.472", "bader_charge_e": 0.64}, {"element": "Ga", "depth_ang": 0.85, "neighbours_ang": "2 As at 2.417, 1 As at 2.471", "bader_charge_e": 0.66}, {"element": "Ga", "depth_ang": 2.02, "neighbours_ang": "1 As at 2.491, 1 As at 2.522, 1 As at 2.546, 1 Ga at 2.550", "bader_charge_e": 0.49}], "structure": {"cell_ang": [[2.005, 6.649, 0.0], [-8.019, 0.0, 0.0], [0.0, 0.0, 30.0]], "atoms_ang": ["Ga 2.031 -3.608 6.659", "As -1.995 1.817 5.950", "Ga 3.290 -6.088 7.974", "As 2.030 -1.805 8.350", "Ga 6.029 -9.051 9.646", "As 3.993 -4.920 10.096", "Ga 8.012 -12.091 11.392", "As 6.020 -7.866 11.821", "Ga 10.023 -15.111 13.088", "As 8.019 -10.880 13.516", "Ga 12.028 -18.133 14.798", "As 10.023 -13.902 15.225", "Ga 14.033 -21.155 16.507", "As 12.028 -16.924 16.935", "Ga 16.039 -24.170 18.155", "As 14.009 -19.933 18.670", "Ga 18.030 -27.201 19.961", "As 16.070 -22.946 20.261", "Ga 20.149 -29.988 21.664", "As 18.029 -26.020 22.195", "Ga 21.921 -33.645 22.951", "As 20.763 -29.046 23.909", "Ga 6.012 -3.766 6.797", "As 2.020 1.852 5.957", "Ga 8.758 -6.049 7.977", "As 5.999 -1.854 8.363", "Ga 10.018 -9.149 9.663", "As 8.047 -4.852 10.077", "Ga 12.044 -12.110 11.334", "As 10.019 -7.877 11.812", "Ga 14.033 -15.111 13.088", "As 12.028 -10.880 13.516", "Ga 16.037 -18.133 14.798", "As 14.033 -13.902 15.225", "Ga 18.042 -21.155 16.507", "As 16.037 -16.924 16.935", "Ga 20.037 -24.145 18.257", "As 18.071 -19.920 18.646", "Ga 22.069 -27.160 19.859", "As 20.008 -22.954 20.500", "Ga 23.932 -30.141 21.768", "As 22.079 -25.796 21.985", "Ga 26.201 -33.587 22.923", "As 23.279 -29.079 23.949"]}}, "notes_on_the_results": {"doubts": ["The cut's two faces differ, and charge or a field can pass between them through so thin a slab. The work may then depend on its thickness. The rigid cut has no gap, as is usual for a polar cut, whose work may be much lower with a stepped cut in a larger cell than was searched."]}, "run_times": ["r²SCAN relaxation of the crystal, in VASP (2 atoms): 220 s on 16 vCPUs (AMD EPYC).", "a search of cuts and their faces on the learned potential PET-MAD (22 atoms): 482 s on 16 vCPUs (AMD EPYC).", "r²SCAN relaxation of a slab, in VASP, 4 runs (22 atoms): 1,930 to 13,825 s each on 16 vCPUs (AMD EPYC).", "r²SCAN trial of moments, in VASP, 5 runs (22 atoms): 1,519 to 2,654 s each on 16 vCPUs (AMD EPYC).", "r²SCAN relaxation of a slab, from a shake, in VASP (22 atoms): 4,122 s on 16 vCPUs (AMD EPYC).", "r²SCAN single point of a slab, in VASP, 6 runs (22 atoms): 353 to 13,743 s each on 16 vCPUs (AMD EPYC, Intel Xeon).", "r²SCAN single point of the closed cell, in VASP, 2 runs (22 atoms): 128 to 888 s each on 16 vCPUs (AMD EPYC).", "r²SCAN single point of a partly opened cut, in VASP, 11 runs (22 atoms): 1,095 to 4,094 s each on 16 vCPUs (AMD EPYC, Intel Xeon).", "PBEsol relaxation of the crystal, in VASP (2 atoms): 32 s on 16 vCPUs (AMD EPYC).", "PBEsol single point of the closed cell, in VASP (22 atoms): 269 s on 16 vCPUs (AMD EPYC).", "PBEsol single point of a slab, in VASP, 2 runs (22 atoms): 399 to 759 s each on 16 vCPUs (AMD EPYC).", "PBEsol single point of a partly opened cut, in VASP (22 atoms): 287 s on 16 vCPUs (Intel Xeon).", "r²SCAN+rVV10 single point of the closed cell, in VASP (22 atoms): 599 s on 16 vCPUs (AMD EPYC).", "r²SCAN+rVV10 single point of a slab, in VASP, 2 runs (22 atoms): 1,994 to 3,579 s each on 16 vCPUs (AMD EPYC, Intel Xeon).", "r²SCAN+rVV10 single point of a partly opened cut, in VASP (22 atoms): 2,648 s on 16 vCPUs (AMD EPYC).", "HSE06 single point of the closed cell, in VASP (22 atoms): 1,974 s on 32 vCPUs (Intel Xeon).", "HSE06 single point of a slab, in VASP, 3 runs (22 to 44 atoms): 5,130 to 18,921 s each on 32 vCPUs (AMD EPYC).", "a search of faces in a wider cell on the learned potential PET-MAD, 8 runs (44 to 88 atoms): 1,273 to 10,376 s each on 16 vCPUs (AMD EPYC, Intel Xeon).", "r²SCAN relaxation of a slab, in VASP, 8 runs (44 to 88 atoms): 4,529 to 15,022 s each on 32 vCPUs (AMD EPYC, Intel Xeon).", "r²SCAN trial of moments, in VASP (44 atoms): 2,999 s on 32 vCPUs (Intel Xeon).", "r²SCAN relaxation of a slab, from a shake, in VASP (44 atoms): 5,795 s on 32 vCPUs (AMD EPYC).", "r²SCAN single point of a slab, in VASP, 5 runs (44 atoms): 625 to 21,217 s each on 32 vCPUs (AMD EPYC, Intel Xeon).", "PBEsol single point of a slab, in VASP, 2 runs (44 atoms): 1,835 to 2,224 s each on 32 vCPUs (AMD EPYC, Intel Xeon).", "r²SCAN+rVV10 single point of a slab, in VASP, 2 runs (44 atoms): 5,204 to 8,927 s each on 32 vCPUs (AMD EPYC).", "r²SCAN phonons and stiffness of the unstrained crystal, in VASP (32 atoms): 3,883 s on 32 vCPUs (AMD EPYC)."]}